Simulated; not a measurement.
{"film": "amorphous Ga–Zn oxide (Ga:Zn = 1:2)", "defect": "one Cl in place of an O", "series": "Cl atoms in place of O in amorphous Ga–Zn oxide (Ga:Zn = 1:2), from site to site", "method": "Plane-wave PAW DFT in our DFT code, at the one k-point (¼, ¼, ¼) and at the film's own fixed lattice. r²SCAN found the structures, with the middle of a smooth cutoff at 330 eV in the searches and then at 540 eV. HSE06, DD-PBE0 and HISS are single points at those structures, at 510 eV. DD-PBE0 has 1/ε∞ = 0.302 of exact exchange, by the film's calculated ε∞, and HISS is a double range-separated hybrid. An even number of electrons was relaxed without spin, and then tested for a lower magnetic state in r²SCAN, but not in the hybrids. \"HSE06, relaxed\" is no single point, but has each structure converged again in HSE06. At each charge DFT relaxed starting structures about the site. Where a first round of those gave a form of the wanted sort, with an even number of electrons, a learned potential proposed more. The lowest form of that sort was taken, which needn't be the lowest in the cell. Where hops were searched, it then settled, step by step, into any lower minimum that it reaches with its charge kept, either over less than 0.2 eV or, if that minimum is no hop away, by a way no higher than its lowest hop. The film wasn't annealed about it. At +1 it's the ion Cl⁻ at the chosen O's site, or within 2.5 Å of it. At −1, r²SCAN searched for a form that traps two further electrons on metals, of which one lies within 4.2 Å of that site or of the ion. Where there is none, or the level (+1/−1) lies over the conduction edge, it's a shallow donor as far as this search shows, and any such trap is at most metastable. Its starts had the ion at or beside its site, so that form and level are for an ion that has had no time to diffuse away. Parting into a neutral vacancy and a distant ion is often lower, and is estimated apart, where both were calculated. That adds the vacancy's formation energy to that of the added ion that is its cell's lowest in r²SCAN, with no interaction or barrier. Charge 0 wasn't searched, since all three traps of one electron that we tested gave it to the band in a larger cell. A hop moves the defect by over 1.5 Å, or changes which anions are bonded to each other. It keeps its charge all the way, and in r²SCAN has a barrier back of at least 0.15 eV. Ways on which the charge leaves for a band weren't aimed at, and don't count. A move of under 2.5 Å counts only if the ion both loses a metal and gains one. Changing places with an O was hardly searched. A hop may only cross the void that it's in, and leaving that can take several times as much, so the lowest doesn't show how mobile it is. Its hops were aimed at places between the film's atoms. Most leave its own site vacant, though an O may move in. Those by way of a second vacancy, which may be far lower, weren't searched. A hop's barrier is r²SCAN's highest saddle over the start, with no zero-point energy or correction for images. Where it has several, those within 0.1 eV of that one were tested too, and some lower ones, as where its prefactor is large. Its rate adds the waiting time over any of them that lengthens the wait by a quarter or more in some method. An untested one may still be the slowest. A rate is along that one way, and counts no time in any minimum but the start. A hop's end may fall further. A single hop may be undone, so these aren't the activation energies of diffusion. Climbing-image nudged elastic bands (NEBs) ran towards the likeliest neighbouring minima. A saddle was sought at each hump, and any that converged was relaxed down both sides, until saddles, or NEBs with no hump, joined the two ends, or a few rounds had run. The lowest hops found are given, with each sort of end in turn. Rates are from harmonic transition-state theory with quantum modes and no thermal expansion, times Skodje and Truhlar's tunnelling factor for a parabolic barrier. A prefactor is one saddle's rate divided by exp(−barrier/kT), so it includes the zero-point energy, which the barrier leaves out. Every method's rate has r²SCAN's prefactor, in which any other mode within 15 cm⁻¹ of zero counts as 15. The modes are the whole cell's, at the lower cutoff. Structures and charges are r²SCAN's. A way that was still unjoined after a few rounds of NEBs was dropped, unless those put it under every joined hop, in which case more were run. In, Ga and Zn count as bonded to O, F or N within 2.65, 2.35 and 2.5 Å, and to Cl within 0.35 more. Two anions are bonded within 2.1 Å, or 2.3 with Cl. A metal's count of O leaves out an added O₂. Its bond to O is broken or made if it passes that length by 0.15 Å on both sides.", "film's_making": "The film is modelled by 7 cubic, periodic and stoichiometric cells of 156 atoms, with no surface and no hydrogen of their own. A learned potential cooled each from a melt, at 30 K/ps from 1,900 to 700 K, at no pressure. Most compositions were cooled more slowly, but those like this one then tend to crystallise. 1 more of this film's cells was dropped for beginning to crystallise. r²SCAN relaxed the cells to zero pressure, though a cube keeps a shear stress of about 1 GPa, and aged them: it put a vacancy (neutral, and +2) or a proton at each O, or a hydride beside each metal atom, relaxed, undid that and relaxed again, and kept any form that was over 0.04 eV lower with no O–O or metal–metal bond. A wider search can still find lower ones. A sputtered or ALD film isn't made so, and its structure may differ.", "known_errors": "At 14 sites of seven such defects in two compositions, r²SCAN's search was repeated with about twice the starts and paths. Two, of F and Cl in an O's place, found lower starts and hadn't ended. Of the others' 14 lowest barriers, eight stayed within 0.05 eV, and six fell, by 3 to 23%, so a lower hop is often missed. Converged again in cells four times as large, in r²SCAN at the lower cutoff, 13 barriers moved by 0.06 eV (root mean square; 4% of their mean), and one of them by about 20%. Another, which moves 26 atoms, didn't converge there. At the same structures, 94 r²SCAN barriers, none of them O₂'s, differed in VASP by 0.05 eV (root mean square; 4% of their mean), and the oxide ion's by 9%. Against the RPA at the same structures, 131 barriers of F, Cl, N₂ and the oxide ion differed by 8% in r²SCAN, 4% in HSE06, 5% in DD-PBE0 and 14% in HISS (root mean squares, over their mean of 1.3 eV). These defects' prefactors weren't tested, and nor was the harmonic approximation.", "lab_check": "We know of no measured barrier or rate that is surely this defect's, so these values are unchecked.", "cell": {"atoms": "Ga24 Zn48 O84", "side_Å": 12.45, "film's_density_g/cm³": 5.14}, "site": "cell 2, site 131 (Ga2Zn), an O that was chosen at random, apart from its cell's others", "charges": [{"charge": "+1", "start": {"it_is": "a chloride ion", "its_anions": [{"atom": "Cl", "its_metals_(and_how_many_O_each_has)": "Ga at 2.28 Å (3 O), Zn at 2.44 Å (4 O), Zn at 2.46 Å (3 O)", "Bader_charge_e": -0.63}]}, "search": "18 relaxations at neighbouring places, 16 NEBs and 11 saddles, some of which may be the same", "hops": [{"hop": "Cl moves to another place", "its_move_Å": 2.2, "its_metals": {"kept": "none", "lost": "GaZn2", "gained": "GaZn"}, "from_its_site_at_the_start_and_the_end_Å": [0.3, 2.2], "an_O_ends_within_1_Å_of_where_it_was": false, "saddles_on_the_way": 3, "at_the_highest": "a rearrangement on the way", "film's_change": {"furthest_move": "O by 2.48 Å", "move_over_0.5_Å": "3 O, 1 Cl and 2 Zn", "bonds_broken": "1 Ga–O and 4 Zn–O", "bonds_made": "1 Ga–O and 4 Zn–O"}, "saddle": {"its_unstable_mode_moves_most": "Zn", "its_anions": [{"atom": "Cl", "its_metals_(and_how_many_O_each_has)": "Ga at 2.39 Å (4 O), Zn at 2.45 Å (3 O)", "Bader_charge_e": -0.66}], "moving_O's_metals": "Zn at 1.97 Å (5 O), Zn at 1.99 Å (4 O), Zn at 2.06 Å (4 O), Ga at 2.26 Å (4 O), Zn at 2.31 Å (5 O)", "atoms_within_3.5_Å_of_the_moving_O_xyz": "O 0.00 0.00 0.00; Zn -1.55 -0.61 -1.05; Zn 0.66 1.16 -1.48; Zn -1.48 1.13 0.88; Ga 0.96 0.19 2.03; Zn 0.92 -2.11 -0.18; O 1.50 -1.54 1.58; O -0.77 0.45 2.58; O -0.69 0.11 -2.67; O -2.68 -0.53 0.88; Cl 1.45 2.39 1.24; O 2.57 0.88 -1.50; O -0.03 2.92 -1.40; O 1.72 -1.98 -2.14; O -0.50 -3.23 -0.97", "imaginary_wavenumber_cm⁻¹": 55}, "end": {"it_is": "a chloride ion", "its_anions": [{"atom": "Cl", "its_metals_(and_how_many_O_each_has)": "Ga at 2.32 Å (3 O), Zn at 2.43 Å (3 O)", "Bader_charge_e": -0.65}]}, "end_over_the_start_eV": {"r²SCAN": 1.71, "HSE06": 1.84, "DD-PBE0": 1.88, "HISS": 1.99, "HSE06, relaxed": 1.84}, "barrier_eV": {"r²SCAN": 1.87, "HSE06": 2.03, "DD-PBE0": 2.1, "HISS": 2.29, "HSE06, relaxed": 2.03}, "barrier's_range_across_methods": {"eV": 0.42, "percent_of_their_mean": 21}, "zero-point_change_eV": -0.04, "other_saddles_that_slow_it": [{"over_r²SCAN's_highest_eV": {"r²SCAN": -0.08, "HSE06": -0.08, "DD-PBE0": -0.08, "HISS": -0.07}, "imaginary_wavenumber_cm⁻¹": 73, "zero-point_change_eV": -0.03, "prefactor_THz": {"100 °C": 50.0, "250 °C": 42.0, "400 °C": 39.0}}], "rates": {"100 °C": {"prefactor_THz": 120.0, "log10_of_the_rate_per_second": {"r²SCAN": -11.2, "HSE06": -13.4, "DD-PBE0": -14.3, "HISS": -16.9, "HSE06, relaxed": -13.4}, "range_in_decades": 5.7}, "250 °C": {"prefactor_THz": 100.0, "log10_of_the_rate_per_second": {"r²SCAN": -4.1, "HSE06": -5.7, "DD-PBE0": -6.3, "HISS": -8.2, "HSE06, relaxed": -5.7}, "range_in_decades": 4.1}, "400 °C": {"prefactor_THz": 96.0, "log10_of_the_rate_per_second": {"r²SCAN": -0.2, "HSE06": -1.4, "DD-PBE0": -1.9, "HISS": -3.4, "HSE06, relaxed": -1.4}, "range_in_decades": 3.2}}, "notes": ["Its rates count the other saddle given too, while the barrier and the prefactor beside them are those of r²SCAN's highest alone. A height over it is from single points at both saddles, as the search left them, with spin tested only at a narrow gap. Relaxed HSE06 takes HSE06's."]}], "barriers_of_the_other_hops_that_were_found,_in_r²SCAN_at_the_lower_cutoff_eV": [3.37, 3.58]}], "note_on_the_runs": "A run of rough relaxations has up to four, with the time of all and the steps of the longest.", "run_times": ["rough r²SCAN relaxations of a search, in our DFT code, 5 runs (156 atoms): 360 to 707 s each on 4 vCPUs (AMD EPYC, AMD EPYC 9755).", "rough r²SCAN bands, with their saddles and descents, in our DFT code, 16 runs (156 atoms): 205 to 2,890 s each on 4 vCPUs (AMD EPYC, AMD EPYC 9755, Intel Xeon).", "r²SCAN saddle search and single point, in our DFT code (156 atoms): 399 s on 8 vCPUs (Intel Xeon).", "single points in HSE06, DD-PBE0, HISS, with the search for lower states, in our DFT code, 2 runs (156 atoms): 37 to 60 s each on one H100.", "HSE06 saddle search and single point, in our DFT code (156 atoms): 28 s on one H100.", "r²SCAN relaxation and single point, in our DFT code (156 atoms): 130 s on 8 vCPUs (AMD EPYC).", "HSE06 relaxation and single point, in our DFT code (156 atoms): 23 s on one H100.", "the whole cell's rough r²SCAN force constants, by finite differences, in our DFT code (156 atoms): 9,203 s on 4 vCPUs (AMD EPYC).", "the whole cell's rough r²SCAN force constants, by finite differences, in our DFT code, 2 runs (156 atoms): 164 to 206 s each on one H100.", "single points in r²SCAN, HSE06, DD-PBE0, HISS, with the search for lower states, in our DFT code, 2 runs (156 atoms): 38 to 77 s each on one H100."]}